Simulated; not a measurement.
{"formula": "Fr2Pt3O8", "space_group": "C2/m", "property": "altermagnetism and spin splitting", "method": {"name": "r²SCAN", "program": "dft", "known_error": "Its classing of a given order agreed with a second analysis for all 137 antiferromagnets in our tests, so it is as sure as the calculated order and structure."}, "notes": ["These values belong to the calculated collinear order, which may well not be the real one, and another order would have others.", "The values leave out spin–orbit coupling.", "The remaining notes are on the crystal's structure and ground state.", "Nearly all the compounds of Fr from which the hull is built are copies of like elements' compounds, so a missing competing phase is likelier than usual.", "The ground state's band edges weren't searched for again with spin–orbit coupling, so its gap with that may be too wide. The ground state's two gaps alone don't show whether spin–orbit coupling has inverted the bands.", "Without a U, r²SCAN can turn an insulating oxide or halide with moments into a metal.", "r²SCAN can give a metal moments that are too large, or that the real one lacks, and can choose the wrong order."], "caution": "The crystal's structure or ground state is in some doubt; see the notes after the results.", "values": {"is_altermagnet": false, "largest_spin_moment_within_a_sphere_μB": 0.22}, "structure": {"cell": {"a": 14.568, "b": 6.253, "c": 5.327, "beta": 107.85}, "sites": [["Fr", "4i", 0.2729, 0, 0.8053], ["Pt", "2a", 0, 0, 0], ["Pt", "4h", 0, 0.2553, 0.5], ["O", "4i", 0.072, 0, 0.3952], ["O", "4i", 0.423, 0, 0.552], ["O", "8j", 0.0731, 0.2221, 0.8778]], "relaxed_in": "r²SCAN", "starting_structure": "a guess, made by putting other elements into another crystal's structure, with its cell estimated from like compounds, by learned potentials and a fit to DFT's volumes"}, "ground_state": {"method": "r²SCAN", "program": "dft", "energy_above_hull_meV_per_atom": 8, "magnetic_order": "antiferromagnetic", "kind_of_order_is_decided_in_this_method": false}, "notes_on_the_results": {"notes": ["In the calculated order, spins are parallel out to 6.25 Å, and opposed in all of the Pt1–Pt2 pairs at 7.11 Å and in all of the Pt2–Pt2 pairs at 7.28 Å. An element's sites are numbered as they come in the structure. The real crystal's pattern can be another.", "It isn't an altermagnet, since a translation takes one spin's atoms to the other's, which makes the two spins' bands the same at every k-point. None of the orders that were searched is one.", "The remaining notes are on the crystal's structure and ground state.", "The magnetic order is undecided, since the lowest states are too close to rank with confidence."]}}